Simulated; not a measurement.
{"film": "amorphous In–Ga–Zn oxide (In:Ga:Zn = 2:3:1)", "defect": "an oxygen vacancy", "series": "Oxygen vacancies in amorphous In–Ga–Zn oxide (In:Ga:Zn = 2:3:1), from site to site", "method": "Plane-wave PAW DFT in our DFT code, at the one k-point (¼, ¼, ¼) and at the film's own fixed lattice. r²SCAN found the structures, with the middle of a smooth cutoff at 330 eV in the searches and then at 540 eV. HSE06, DD-PBE0 and HISS are single points at those structures, at 510 eV. DD-PBE0 has 1/ε∞ = 0.282 of exact exchange, by the film's calculated ε∞, and HISS is a double range-separated hybrid. An even number of electrons was relaxed without spin, and then tested for a lower magnetic state in r²SCAN, but in the hybrids only at saddles with a narrow gap. \"HSE06, relaxed\" is no single point, but has each structure converged again in HSE06. At each charge DFT relaxed starting structures about the site, and for a full shell that stayed there a learned potential proposed more. The lowest form at the site was taken, which needn't be the lowest in the cell. Where hops were searched, it then settled, step by step, into any lower minimum that it reaches with its electrons kept, either over less than 0.2 eV or, if that minimum is no hop away, by a way no higher than its lowest hop. Values are for the settled form unless they say otherwise. A vacancy lies at that O site of the perfect film which is left over when all O are matched to those by the least movement, so it can move while trapped electrons stay on some of the same metals. An ionised one often settles at another site, and its main level then includes that move. Annealing, which wasn't done, would let an ionised one find lower sites and the glass close up further about it, and so raise its levels. A hop moves an O or H by over 1.5 Å to another site, or changes what an H is bonded to. It keeps any trapped electrons at every minimum and saddle on its way, and in r²SCAN has a barrier back of at least 0.15 eV. Its barrier is r²SCAN's highest saddle over the start, with no zero-point energy or correction for images. Where it has several, those within 0.1 eV of that one were tested too, and some lower ones, as where its prefactor is large. Its rate adds the waiting time over any of them that lengthens the wait by a quarter or more in some method. An untested one may still be the slowest. A rate is along that one way, and counts no time in any minimum but the start. A hop's end may fall further. A single hop may be undone, so these aren't the activation energies of diffusion. Climbing-image nudged elastic bands (NEBs) ran towards the likeliest neighbouring minima. A saddle was sought at each hump, and any that converged was relaxed down both sides, until saddles, or NEBs with no hump, joined the two ends, or a few rounds had run. The lowest hops found are given, with each sort of end in turn. Rates are from harmonic transition-state theory with quantum modes and no thermal expansion, times Skodje and Truhlar's tunnelling factor for a parabolic barrier. A prefactor is one saddle's rate divided by exp(−barrier/kT), so it includes the zero-point energy, which the barrier leaves out. Every method's rate has r²SCAN's prefactor, in which any other mode within 15 cm⁻¹ of zero counts as 15. The modes are the whole cell's, at the lower cutoff. Structures and charges are r²SCAN's. In, Ga and Zn count as bonded to O within 2.65, 2.35 and 2.5 Å, and to H within 2.45, 2.2 and 2.25. A bond to O is broken or made if it passes that by 0.15 Å on both sides. Coordinates are in Å from the O, the vacant site, the H or the middle of two H.", "film's_making": "The film is modelled by 8 cubic, periodic and stoichiometric cells of 174 atoms, with no surface and no hydrogen of their own. A learned potential cooled each from a melt, at 10 K/ps from 1,900 to 700 K, at no pressure. r²SCAN relaxed the cells to zero pressure, though a cube keeps a shear stress of about 1 GPa, and aged them: it put a vacancy (neutral, and +2) or a proton at each O, or a hydride beside each metal atom, relaxed, undid that and relaxed again, and kept any form that was over 0.04 eV lower with no O–O or metal–metal bond. A wider search can still find lower ones. A sputtered or ALD film isn't made so, and its structure may differ.", "known_errors": "At 34 sites r²SCAN's search was repeated with twice the effort and another seed. Of their 50 lowest barriers, 37 stayed within 0.05 eV. The rest moved by a median of 24%, and three several-fold, mostly as the defect began in another form. At the full cutoff and with opposite finite differences, 12 hops' r²SCAN prefactors moved by 0.08 of a decade (root mean square; 20%), but the harmonic approximation itself wasn't tested. Converged again in cells eight times as large, in r²SCAN at the lower cutoff, 61 barriers moved by 0.10 eV (root mean square; 12% of their mean), and most where the defect rearranges the film widely. Nine more had saddles whose filled level lay over r²SCAN's conduction edge or within 0.3 eV of it, and at least four of those ionised. Even with their electrons kept at the defect, the nine fell by 25% on average (17% in HSE06 at those structures), and two by over 75%. At the same structures, 31 r²SCAN barriers differed in VASP by 0.05 eV (root mean square; 6%). Against the RPA at the same structures, 36 barriers of defects with H were on average 12% lower in r²SCAN, and 7 to 8% in HSE06 and DD-PBE0, while HISS's scattered by 12%. For 24 of bare vacancies, the root mean square difference was 5% in HSE06 and DD-PBE0, 10% in r²SCAN and 14% in HISS. ", "lab_check": "We found no measured barrier or rate that is known to be this defect's, so these values are unchecked. Models of films' anneals and transistors' drift that were built on like calculations have missed their tests against measurements.", "cell": {"atoms": "In24 Ga36 Zn12 O102", "side_Å": 13.13, "film's_density_g/cm³": 5.81}, "site": "cell 6, site 116 (Ga2Zn), an O that was chosen at random, apart from its cell's others", "charges": [{"charge": "+2", "start": {"vacant_O_site_in_the_perfect_film": {"its_metals_(and_how_many_O_each_has)": "Ga at 1.82 Å (4 O), Ga at 1.84 Å (4 O), Zn at 2.04 Å (4 O)", "Bader_charge_e": -1.31, "electron's_potential_energy_over_the_mean_at_O_eV": -0.52}}, "search": "11 relaxations at neighbouring places, 40 NEBs and 30 saddles", "hops": [{"hop": "the vacancy moves", "saddles_on_the_way": 1, "film's_change": {"furthest_move": "Ga by 2.38 Å", "move_over_0.5_Å": "2 Ga, 6 O, 1 Zn and 1 In", "bonds_broken": "2 In–O, 3 Ga–O and 2 Zn–O", "bonds_made": "2 In–O, 5 Ga–O and 4 Zn–O"}, "saddle": {"its_unstable_mode_moves_most": "Ga", "moving_O's_metals": "Ga at 1.73 Å (3 O), Ga at 1.78 Å (4 O)", "imaginary_wavenumber_cm⁻¹": 100}, "end": {"metals_about_the_emptied_site": "In2Ga"}, "end_over_the_start_eV": {"r²SCAN": -1.1, "HSE06": -1.04, "DD-PBE0": -1.08, "HISS": -1.16, "HSE06, relaxed": -1.02}, "barrier's_range_across_methods": {"eV": 0.04, "percent_of_their_mean": 3}, "zero-point_change_eV": 0.01, "rates": {"100 °C": {"prefactor_THz": 32.0, "log10_of_the_rate_per_second": {"r²SCAN": -4.4, "HSE06": -4.9, "DD-PBE0": -4.5, "HISS": -4.5, "HSE06, relaxed": -4.7}, "range_in_decades": 0.5}, "250 °C": {"prefactor_THz": 39.0, "log10_of_the_rate_per_second": {"r²SCAN": 0.8, "HSE06": 0.5, "DD-PBE0": 0.7, "HISS": 0.8, "HSE06, relaxed": 0.6}, "range_in_decades": 0.4}, "400 °C": {"prefactor_THz": 42.0, "log10_of_the_rate_per_second": {"r²SCAN": 3.7, "HSE06": 3.4, "DD-PBE0": 3.6, "HISS": 3.7, "HSE06, relaxed": 3.5}, "range_in_decades": 0.3}}}, {"hop": "the vacancy moves", "saddles_on_the_way": 2, "at_the_highest": "a rearrangement on the way", "film's_change": {"furthest_move": "O by 2.01 Å", "move_over_0.5_Å": "3 O, 1 Ga and 1 In", "bonds_broken": "2 In–O, 1 Ga–O and 1 Zn–O", "bonds_made": "1 In–O and 2 Ga–O"}, "saddle": {"its_unstable_mode_moves_most": "O", "moving_O's_metals": "Ga at 1.81 Å (4 O), Zn at 1.85 Å (4 O)", "imaginary_wavenumber_cm⁻¹": 144}, "end": {"metals_about_the_emptied_site": "InGaZn2"}, "end_over_the_start_eV": {"r²SCAN": 1.01, "HSE06": 1.15, "DD-PBE0": 1.15, "HISS": 1.23, "HSE06, relaxed": 1.14}, "barrier_eV": {"r²SCAN": 1.46, "HSE06": 1.56, "DD-PBE0": 1.57, "HISS": 1.63, "HSE06, relaxed": 1.56}, "barrier's_range_across_methods": {"eV": 0.17, "percent_of_their_mean": 11}, "zero-point_change_eV": -0.01, "rates": {"100 °C": {"prefactor_THz": 42.0, "log10_of_the_rate_per_second": {"r²SCAN": -6.1, "HSE06": -7.5, "DD-PBE0": -7.6, "HISS": -8.4, "HSE06, relaxed": -7.5}, "range_in_decades": 2.3}, "250 °C": {"prefactor_THz": 45.0, "log10_of_the_rate_per_second": {"r²SCAN": -0.4, "HSE06": -1.4, "DD-PBE0": -1.5, "HISS": -2.0, "HSE06, relaxed": -1.4}, "range_in_decades": 1.6}, "400 °C": {"prefactor_THz": 47.0, "log10_of_the_rate_per_second": {"r²SCAN": 2.7, "HSE06": 2.0, "DD-PBE0": 1.9, "HISS": 1.5, "HSE06, relaxed": 2.0}, "range_in_decades": 1.3}}}]}, {"charge": "0", "start": {"vacant_O_site_in_the_perfect_film": {"its_metals_(and_how_many_O_each_has)": "Ga at 1.82 Å (4 O), Ga at 1.84 Å (4 O), Zn at 2.04 Å (4 O)", "Bader_charge_e": -1.31, "electron's_potential_energy_over_the_mean_at_O_eV": -0.52}, "trapped_electrons": {"in_a_bond_whose_level_is_mixed_with_r²SCAN's_highest_valence_state,_or_lies_under_it": "Ga with 3 O (and gains 0.60 e), Ga with 3 O (and gains 0.63 e)"}}, "search": "12 relaxations at neighbouring places, 24 NEBs and 27 saddles", "ionising": "It can give electrons to the conduction band. In r²SCAN the lowest such way found has its top 1.39 eV over the start. That is only an upper bound, and has no rate, since the band lies well over its true edge at this k-point. That way is lower than any hop that was found at this charge, so in r²SCAN it would probably ionise first.", "hops": [{"hop": "the vacancy moves", "saddles_on_the_way": 2, "film's_change": {"furthest_move": "O by 3.22 Å", "move_over_0.5_Å": "1 O and 2 Zn", "bonds_broken": "2 In–O and 2 Zn–O", "bonds_made": "2 Ga–O and 2 Zn–O"}, "saddle": {"its_unstable_mode_moves_most": "O", "moving_O's_metals": "Zn at 1.98 Å (4 O), Ga at 2.11 Å (4 O), Ga at 2.27 Å (4 O), In at 2.37 Å (5 O)", "imaginary_wavenumber_cm⁻¹": 259}, "end": {"trapped_electrons": {"of_the_highest_filled_level": "In with 4 O has 24% (and gains 0.72 e), Zn with 3 O has 14% (and gains 0.25 e), In with 5 O has 4% (and gains 0.13 e)", "closest_of_those_metals": "In–Zn at 3.04 Å, against 3.67 in the perfect film"}, "metals_about_the_emptied_site": "In2Zn2"}, "end_over_the_start_eV": {"r²SCAN": 0.17, "HSE06": 0.09, "DD-PBE0": 0.13, "HISS": 0.25, "HSE06, relaxed": 0.08}, "barrier's_range_across_methods": {"eV": 0.8, "percent_of_their_mean": 40}, "zero-point_change_eV": -0.09, "rates": {"100 °C": {"prefactor_THz": 1300.0, "log10_of_the_rate_per_second": {"HSE06": -10.4, "DD-PBE0": -12.5, "HISS": -17.9, "HSE06, relaxed": -10.4}, "range_in_decades": 7.4}, "250 °C": {"prefactor_THz": 930.0, "log10_of_the_rate_per_second": {"HSE06": -3.2, "DD-PBE0": -4.7, "HISS": -8.5, "HSE06, relaxed": -3.2}, "range_in_decades": 5.3}, "400 °C": {"prefactor_THz": 820.0, "log10_of_the_rate_per_second": {"HSE06": 0.8, "DD-PBE0": -0.4, "HISS": -3.4, "HSE06, relaxed": 0.8}, "range_in_decades": 4.1}}, "notes": ["At the saddle, in r²SCAN, the highest filled level lies over the conduction edge or within 0.3 eV of it, so in a larger cell the band may take its electrons."]}]}], "note_on_the_runs": "A run of rough relaxations has up to four, with the time of all and the steps of the longest.", "run_times": ["rough r²SCAN relaxations of a search, in our DFT code, 6 runs (173 atoms): 376 to 1,103 s each on 4 vCPUs (AMD EPYC, Intel Xeon).", "rough r²SCAN bands, with their saddles and descents, in our DFT code, 25 runs (173 atoms): 272 to 2,968 s each on 8 vCPUs (AMD EPYC, Intel Xeon).", "rough r²SCAN bands, with their saddles and descents, in our DFT code, 39 runs (173 atoms): 230 to 4,884 s each on 4 vCPUs (AMD EPYC, Intel Xeon).", "r²SCAN saddle search and single point, in our DFT code, 4 runs (173 atoms): 321 to 1,935 s each on 8 vCPUs (AMD EPYC, Intel Xeon).", "single points in HSE06, DD-PBE0, HISS, with the search for lower states, in our DFT code, 6 runs (173 atoms): 42 to 285 s each on one H100.", "HSE06 saddle search and single point, in our DFT code, 3 runs (173 atoms): 33 to 41 s each on one H100.", "r²SCAN relaxation and single point, in our DFT code, 3 runs (173 atoms): 382 to 555 s each on 8 vCPUs (Intel Xeon).", "HSE06 relaxation and single point, in our DFT code, 3 runs (173 atoms): 27 to 40 s each on one H100.", "the whole cell's rough r²SCAN force constants, by finite differences, in our DFT code, 6 runs (173 atoms): 193 to 255 s each on one H100.", "single points in r²SCAN, HSE06, DD-PBE0, HISS, with the search for lower states, in our DFT code, 2 runs (173 atoms): 43 to 61 s each on one H100."]}